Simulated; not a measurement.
{"reaction": "Ir(MeCp)(chd) + AlH3 → IrH(chd) + AlH2(MeCp)", "what": "Exchange of ligands in the gas: MeCp on Ir changes places with H on the Al of AlH3.", "abbreviations": {"MeCp": "methylcyclopentadienyl, C6H7", "chd": "1,3-cyclohexadiene, C6H8"}, "about": "One reaction of two uncharged molecules in the gas. The first is a precursor for atomic layer or chemical vapour deposition, a fragment of one or the product of its earlier exchanges, and the other a co-reactant, etchant, by-product or radical that it may meet. Such reactions run where doses overlap, and are only analogues of those on a surface. The reaction was listed by rule, so the same pair may react faster in another way, and its molecules may never have been made. Each is taken as a monomer, though some, such as BH3 and many of Al's, dimerise. Formulas show which atoms are joined, and no multiple bonds.", "method": {"program": "PySCF 2.15.1, in Gaussian basis sets with density fitting. Elements beyond Kr have scalar-relativistic core potentials, and lighter ones no relativity.", "search": "The learned potential OrbMol-v2 searched each molecule's shapes, conformers and spins. It sought the path from random guesses with the bonds half made, and by drawing the free molecules together, and followed each saddle down on both sides. Isomers of one complex are taken to interconvert freely.", "structures": "The lowest few forms of each molecule and the lowest path's saddles were relaxed in ωB97X-D3(BJ), in def2-TZVP with def2-SVP on C and H. So were that path's intermediates, and the reactants' complex and the deepest one where the potential binds them by over 34 kJ/mol, in one whole spin. That functional also gave the harmonic vibrations (by finite differences), the dipoles, the Mayer bond orders and the Hirshfeld charges, whose free atoms are spherical, spin-restricted Hartree–Fock ones.", "energies": "Single points on those structures in def2-TZVPD, with no counterpoise correction. ωB97M-V is the main method, and each molecule has the spin that is lowest in it. Open shells are unrestricted, and so is a singlet saddle, pair's complex or molecule with a partly filled d shell, where ωB97X-D3(BJ) finds that lower. Those states were tested for stability only in that functional, from which the others start. The d⁰ molecules of Cr, Ru and Os were tested too, unless a doubt says otherwise, but are taken as open shells only where all four functionals prefer that by 8 kJ/mol or more, since exact exchange favours it. Other singlet molecules are restricted and untested. r²SCAN has no exact exchange, and usually puts barriers too low. Spin–orbit coupling is left out, but for the levels of free O, OH and halogen atoms, which are from separate first-order PBE0 runs in our DFT code.", "thermal_terms": "Ideal gases at 1 bar, of rigid rotors with unscaled harmonic vibrations, each in one conformer. The entropy of modes under about 100 cm⁻¹ is damped by Grimme's formula. All the methods share these terms.", "rates": "Transition-state theory from the free reactants over each saddle, with Eckart's tunnelling. That is in series with their meeting, as hard spheres 5 Å across, and with the products' parting, by detailed balance with such a meeting (or for a single product, with its falling apart at kT/h). They're forward rates, in the limit of high pressure, with any complex in a steady state. An error of 10 kJ/mol changes one eightfold at 300 °C. The shared entropies' error can be tenfold too, and isn't in the spread."}, "known_errors": ["Against measurements on small molecules, ωB97M-V missed three of our five marks. Its reaction enthalpies are off by 7 kJ/mol on average (8%) in 27 cases with no transition metal, which passed, and by 20 (24%) in 14 with one, which missed. Its 16 rates of abstraction are off threefold on average, which passed. Its 12 other rates are off twentyfold, and their changes between like cases by 106%, which missed. The worst are its only two of transition metals: Ti(NMe2)4 with NH3 is ten million times too slow, for no known reason, and Fe(CO)4 with H2, which changes spin, 20,000 times too fast. Its 20 activation energies are off by 7 kJ/mol (42%), which missed. In that order CCSD(T), which lacks that Ti case, is off by 6%, 16%, elevenfold, eightfold and 21%. Four more cases have no calculated rate. Nearly all the rates are of silanes and germanes, and none is of Mo, W, Ru, Rh or Ir, nor of an exchange between centres, a silylation, an addition to an oxo or a transfer of O.", "In 47 random cases with a rate, most of them small, a separate search from other random starts gave one over ten times higher in 1 (2%), by 300,000 times, and over ten times lower in 2.", "DFT refines only the potential's lowest saddle for a stage, unless that fails. "], "molecules": {"Ir(MeCp)(chd)": {"spin": "singlet", "reacting_bonds": ["Ir–C 2.18 Å, order 0.49; summed over that group's 5 donor atoms, 2.12"], "charges_e": ["Ir +0.15"], "dipole_D": 1.13, "symmetry_number": 1}, "AlH3": {"spin": "singlet", "reacting_bonds": ["Al–H 1.59 Å, order 0.95"], "charges_e": ["Al +0.49"], "dipole_D": 0.0, "symmetry_number": 6}, "IrH(chd)": {"spin": "singlet", "reacting_bonds": ["Ir–H 1.66 Å, order 0.94"], "charges_e": ["Ir +0.11"], "dipole_D": 2.55, "symmetry_number": 1}, "AlH2(MeCp)": {"spin": "singlet", "reacting_bonds": ["Al–C 2.22 Å, order 0.47; summed over that group's 5 donor atoms, 1.86"], "charges_e": ["Al +0.39"], "dipole_D": 2.04, "symmetry_number": 1}}, "reaction_enthalpy_at_298_K_kJ_mol": {"ωB97M-V": 162.1, "PW6B95-D3(BJ)": 148.4, "PBE0-D3(BJ)": 152.8, "r²SCAN-D4": 139.6, "range": "22.5 kJ/mol, 15% of their mean size", "signs": "agree"}, "of_which_zero_point_kJ_mol": 1.4, "reaction_entropy_at_298_K_J_mol_K": 53.9, "ωB97M-V_reaction_free_energy_at_1_bar_kJ_mol": {"100 °C": 141.8, "200 °C": 136.1, "300 °C": 130.3, "400 °C": 124.5}, "paths": [{"whole_spin": "singlet", "tries": 88, "path": "The lowest found. A lower one may exist.", "stages": [{"imaginary_mode_cm-1": "315i", "enthalpy_over_the_free_reactants_at_298_K_kJ_mol": {"ωB97M-V": 29.1, "PW6B95-D3(BJ)": 13.8, "PBE0-D3(BJ)": 16.0, "r²SCAN-D4": 8.5, "range": "20.6 kJ/mol, 122% of their mean size", "signs": "agree"}, "of_which_zero_point_kJ_mol": 6.5, "entropy_at_298_K_J_mol_K": -160.5, "parting": ["Ir–C 2.17 Å, order 0.44; summed over that group's 5 donor atoms, 1.52", "Al–H 1.62 Å, order 0.80"], "forming": ["Ir–H 2.36 Å, order 0.12", "Al–C 2.41 Å, order 0.30; summed over that group's 5 donor atoms, 0.38"], "other_bonds_between_the_two": ["Ir–Al 2.78 Å, order 0.28"], "charge_on_the_first_reactants_atoms_e": 0.26, "structure_Å": "Ir 0.00 0.00 0.00; C 2.17 1.28 2.93; H 2.01 2.15 3.57; H 2.78 0.54 3.47; H 2.74 1.61 2.05; C 0.87 0.68 2.50; C 0.68 -0.69 2.10; H 1.43 -1.47 2.20; C -0.72 -0.90 1.84; H -1.21 -1.86 1.69; C -1.33 0.39 1.81; H -2.39 0.59 1.68; C -0.36 1.35 2.30; H -0.60 2.35 2.68; C 0.51 0.35 -2.04; H 0.99 1.29 -2.33; C -0.91 0.29 -1.86; H -1.55 1.14 -2.06; C -1.34 -0.96 -1.25; H -2.39 -0.99 -0.93; C -0.78 -2.28 -1.76; H -1.07 -3.08 -1.06; H -1.25 -2.53 -2.73; C 0.76 -2.19 -1.88; H 1.09 -2.48 -2.89; H 1.24 -2.89 -1.18; C 1.24 -0.78 -1.56; H 2.32 -0.66 -1.48; Al 0.50 2.69 0.49; H 1.09 3.75 1.52; H 1.66 1.67 -0.01; H -0.64 3.23 -0.48"}, {"no_barrier": "On the potential the free products can fall together into an intermediate with both the old and the new bonds with no barrier. ωB97X-D3(BJ) single points at 22 places on that approach, from +6 to -204 kJ/mol over those molecules in their lowest spins, show none over 4 kJ/mol, though one between two of them wouldn't show, and that functional and basis tend to bind more than ωB97M-V does."}], "lowest_complexes_found": [{"what": "an intermediate with both the old and the new bonds", "enthalpy_over_the_free_reactants_at_298_K_kJ_mol": {"ωB97M-V": -85.3, "PW6B95-D3(BJ)": -83.1, "PBE0-D3(BJ)": -100.7, "r²SCAN-D4": -107.2, "range": "24.1 kJ/mol, 26% of their mean size", "signs": "agree"}, "entropy_at_298_K_J_mol_K": -166.8, "parting": ["Ir–C 2.29 Å, order 0.47; summed over that group's 5 donor atoms, 0.89", "Al–H 1.86 Å, order 0.42"], "forming": ["Ir–H 1.71 Å, order 0.50", "Al–C 2.00 Å, order 0.82; summed over that group's 5 donor atoms, 1.11"], "other_bonds_between_the_two": ["Ir–Al 2.40 Å, order 0.61", "Ir–H 1.72 Å, order 0.49"], "charge_on_the_first_reactants_atoms_e": -0.09}, {"what": "the reactants' complex", "enthalpy_over_the_free_reactants_at_298_K_kJ_mol": {"ωB97M-V": -57.6, "PW6B95-D3(BJ)": -63.8, "PBE0-D3(BJ)": -61.2, "r²SCAN-D4": -57.9, "range": "6.2 kJ/mol, 10% of their mean size", "signs": "agree"}, "entropy_at_298_K_J_mol_K": -157.7, "parting": ["Ir–C 2.19 Å, order 0.44; summed over that group's 5 donor atoms, 2.06", "Al–H 1.61 Å, order 0.94"], "forming": ["Ir–H 3.43 Å, order 0.00", "Al–C 2.84 Å, order 0.10; summed over that group's 5 donor atoms, 0.15"], "other_bonds_between_the_two": ["Ir–Al 2.79 Å, order 0.35"], "charge_on_the_first_reactants_atoms_e": 0.37}]}], "rates": {"°C": [100, 200, 300, 400], "log10_rate_constant_cm3_per_molecule_and_s": {"ωB97M-V": [-29.4, -24.6, -21.4, -19.1], "PW6B95-D3(BJ)": [-27.5, -23.1, -20.1, -18.1], "PBE0-D3(BJ)": [-28.1, -23.5, -20.5, -18.4], "r²SCAN-D4": [-26.3, -22.1, -19.3, -17.4], "range": [3.1, 2.5, 2.1, 1.7]}, "ωB97M-V_log10_chance_per_collision": [-20.1, -15.2, -12.1, -9.9], "ωB97M-V_limited_at_300_°C_by": "the products' parting, so this is only a ceiling, and the need to line up can make the real rate far lower", "ωB97M-V_tunnelling_factor_at_the_highest_saddle": [1.0, 1.0, 1.0, 1.0]}, "run_times": ["search over shapes, conformers and spins, with the learned potential OrbMol-v2 (28 atoms): 219 s on 16 vCPUs (AMD EPYC).", "ωB97X-D3(BJ) relaxations and vibrations, and single points in four functionals, in PySCF, 3 runs (16 to 28 atoms): 487 to 4,936 s each on 8 vCPUs (AMD EPYC, Intel Xeon).", "search over shapes, conformers and spins, with the learned potential OrbMol-v2, 3 runs (4 to 16 atoms): 13 to 70 s each on 4 vCPUs (AMD EPYC, Intel Xeon).", "ωB97X-D3(BJ) relaxations and vibrations, and single points in four functionals, in PySCF (4 atoms): 15 s on 4 vCPUs (AMD EPYC).", "search for a reaction's path, with the learned potential OrbMol-v2 (32 atoms): 1,160 s on 16 vCPUs (Intel Xeon).", "ωB97X-D3(BJ) saddle search and vibrations, and single points in four functionals, in PySCF (32 atoms): 4,895 s on 16 vCPUs (AMD EPYC).", "ωB97X-D3(BJ) single points along a path, in PySCF (32 atoms): 1,266 s on 16 vCPUs (Intel Xeon).", "ωB97X-D3(BJ) relaxation of a complex, its vibrations, and single points in four functionals, in PySCF, 2 runs (32 atoms): 5,457 to 6,131 s each on 16 vCPUs (Intel Xeon)."]}